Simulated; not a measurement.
{"property": "nucleation of a metal on a surface: a small cluster, flat against heaped", "metal": "Nb", "atoms": 5, "substrate": "hydroxylated α-Al₂O₃(0001), with 15.3 bridging OH per nm²", "series": ["Nb clusters on hydroxylated α-Al₂O₃(0001), with 15.3 bridging OH per nm², by the number of atoms", "Clusters of 5 atoms on hydroxylated α-Al₂O₃(0001), with 15.3 bridging OH per nm², by the metal", "Clusters of 5 Nb atoms, by the substrate"], "slab": "The slab was cut from the bulk crystal, with 4 Al–O₃–Al layers, of which the lowest is held. Each outer Al was replaced by three H. Its back is bare and relaxed. Its cell has 154 atoms.", "method": "Plane-wave PAW DFT, with a dipole correction, a 2×2 k-mesh and 0.03 eV of Gaussian smearing, from which the energies are extrapolated to none. r²SCAN+rVV10 (cutoff 570 eV) chose the structures. PBEsol (510 eV) and rev-vdW-DF2 (510 eV) relaxed those again wherever they give a value, with no wider search. All are on r²SCAN+rVV10's lattice. In the DFT code each final energy had a search for lower electronic states with collinear spins, which doesn't try every magnetic order. There is no spin–orbit, zero-point or thermal term, and no vibrations were calculated. The free atom is in each method's lowest state, which needn't be the real atom's.", "search": "The learned potentials PET-MAD-S v1.6.0 and PET-OMat-S v1.0.0 (with D3) and a third one relaxed 550 random, grown and altered starts, and any that split or came within 4.3 Å of its periodic image was dropped. r²SCAN+rVV10 at 450 eV on a 1×1 k-mesh shifted off Γ began to relax 20 of their low structures, and went on with 8, of which 4 had the full settings. A potential also chose some of the relaxations' steps, but every structure here ends on DFT's own forces (at most 0.06 eV/Å, or 0.08 in the other relaxed methods).", "definitions": "A cluster is heaped if an atom sits on top of others, or stands over 1.2 Å above one and clearly further from the slab, so an upright one counts. Any other is called flat, and can be tilted, puckered or even three-dimensional. Either may be a saddle. One under which a bond of the slab has parted counts apart, as reacted. Reactions, alloying and defects weren't searched for. But for their difference, the energies are of the lower of flat and heaped, and a positive binding is a gain.", "known_errors": "This method missed our own marks against measurements. In r²SCAN+rVV10, dimers' binding on metals had a median error of 47% (0.09 eV; always guessing the measured median gives 34%), too strong in 6 of 14, with the right sign in 10 of 11 changes over 0.1 eV. Lone atoms' binding, nearly all on metals, had a median error of 26% (0.53 eV; always guessing the measured median gives 15%), too strong in 21 of 26, with the right sign in 48 of 62 changes over 0.1 eV. Whether the flat cluster of six is the lower gave the observed wetting in 50 of 59 pairs, and wrongly said 'wets' in 9 and 'does not wet' in 0, while guessing that metals alone are wetted gets 50. No nitride, silica or passivated face was among these. A search of twice the effort from another seed, on 25 random pairs of this sort, ended over 0.1 eV lower for 8 of 129 structures and as much higher for 1 (by at most 1.2 eV, or 11% of that one's binding against free atoms). It found 6 forms that the first hadn't, and missed 3. With a denser mesh (and a metal one layer thicker) or a wider sheet, the binding per atom of 12 clusters of four against free atoms moved by at most 0.09 eV (2%). Heaped less flat moved by at most 0.11 eV (10% of its mean size), but for one case whose new search missed the lowest heap, by 2.0 eV.", "doubts": ["Some of these results are doubtful; see the notes after them."], "energies_eV": {"heaped less flat, for the whole cluster (positive if flat is lower)": {"r²SCAN+rVV10": -2.2, "PBEsol": -2.26, "rev-vdW-DF2": -2.34}, "binding per atom, against lone adatoms": {"r²SCAN+rVV10": 2.56, "PBEsol": 3.5, "rev-vdW-DF2": 3.25}, "binding of the last atom, against a lone adatom": {"r²SCAN+rVV10": 3.98, "PBEsol": 4.95, "rev-vdW-DF2": 4.63}, "energy per atom over the bulk metal": {"r²SCAN+rVV10": 2.74, "PBEsol": 2.76, "rev-vdW-DF2": 2.61}, "binding per atom, against free atoms": {"r²SCAN+rVV10": 4.02, "PBEsol": 4.95, "rev-vdW-DF2": 4.73}, "binding against two clusters, of 3 and 2 atoms": {"r²SCAN+rVV10": 4.85, "PBEsol": 5.18, "rev-vdW-DF2": 4.93}}, "agreement_on_the_sign": {"heaped less flat, for the whole cluster (positive if flat is lower)": "all 3 methods agree", "binding per atom, against lone adatoms": "all 3 methods agree"}, "reacted_over_the_lowest_intact_in_r²SCAN+rVV10_eV": -1.93, "structures_in_r²SCAN+rVV10": {"surface_cell_ang": [[12.58, 0.0], [-6.29, 10.89]], "flat": {"shape": "planar", "raised_atoms": 0, "distances_between_neighbours_ang": [2.21, 2.26, 2.36, 2.55, 2.6, 2.73, 2.75], "each_atom's_nearest_in_the_slab_ang": ["O 2.33, H 2.64", "O 2.42, H 2.59", "O 2.28, H 2.61", "O 2.40, H 2.51, H 2.71", "O 2.29, H 2.55"], "heights_over_the_clean_slab's_highest_atom_but_H_ang": [2.28, 2.39, 2.23, 2.42, 2.25], "largest_move_of_a_slab_atom_but_H_ang": 0.15, "bader_charge_e": 0.49, "atoms'_Hirshfeld_moments_muB": [0.8, 0.5, 0.2, 0.8, 0.3], "moment_of_the_cell_muB": 3.0, "highest_filled_and_lowest_empty_level_on_the_mesh_from_the_vacuum_eV": [-3.82, -3.16], "binding_within_the_cluster_lifted_off_and_frozen_eV": 14.93, "binding_of_that_frozen_cluster_to_the_slab_eV": 2.99, "distance_to_its_periodic_image_ang": 7.9, "atoms_from_its_middle_ang": ["Nb -0.25 1.13 -0.04", "Nb -2.45 0.29 0.07", "Nb 1.48 -0.98 -0.08", "Nb 2.30 1.06 0.11", "Nb -1.07 -1.49 -0.06"], "nearest_slab_atoms_ang": ["O 1.59 -1.03 -2.36", "O -1.05 -1.63 -2.35", "O -0.33 1.08 -2.36", "O 2.61 1.42 -2.25", "O -2.94 0.61 -2.27", "H 1.81 1.97 -2.19", "H -2.02 -1.57 -2.43", "H -3.06 -0.36 -2.36", "H 1.71 -2.00 -2.48", "H 0.22 1.87 -2.53", "H 3.88 -0.51 -1.44", "H -1.90 2.77 -1.45", "H 0.43 -3.44 -1.46", "H -3.89 -1.98 -1.42", "H 0.80 3.70 -1.42"]}, "heaped": {"shape": "three-dimensional", "raised_atoms": 3, "distances_between_neighbours_ang": [2.29, 2.41, 2.49, 2.5, 2.59, 2.66, 2.71, 2.79, 2.82], "each_atom's_nearest_in_the_slab_ang": ["H 4.25", "O 2.41, H 2.70", "H 2.53", "H 2.87, H 2.90", "O 2.27, H 2.36, O 2.44"], "heights_over_the_clean_slab's_highest_atom_but_H_ang": [4.61, 2.35, 3.38, 3.34, 1.94], "largest_move_of_a_slab_atom_but_H_ang": 0.13, "bader_charge_e": 0.36, "atoms'_Hirshfeld_moments_muB": [-0.1, -0.3, 0.6, 0.5, 0.3], "moment_of_the_cell_muB": 1.0, "highest_filled_and_lowest_empty_level_on_the_mesh_from_the_vacuum_eV": [-3.49, -2.64], "binding_within_the_cluster_lifted_off_and_frozen_eV": 16.75, "binding_of_that_frozen_cluster_to_the_slab_eV": 3.37, "distance_to_its_periodic_image_ang": 8.7, "atoms_from_its_middle_ang": ["Nb 0.27 -0.22 1.49", "Nb -1.20 0.61 -0.77", "Nb 0.74 1.79 0.25", "Nb -0.86 -1.76 0.22", "Nb 1.04 -0.42 -1.19"], "nearest_slab_atoms_ang": ["O 0.12 -0.80 -3.22", "H 0.94 1.67 -2.26", "O -1.77 1.18 -3.05", "O 2.60 -0.35 -3.06", "H 0.19 -1.78 -3.27", "H -1.06 1.85 -3.17", "H -2.32 -1.53 -2.24", "H -1.00 -3.27 -2.25", "O 0.98 1.67 -3.27", "H 3.32 0.30 -3.00", "H 2.24 -3.23 -2.28", "Al 1.26 0.22 -4.43", "O 1.92 -2.95 -3.14"]}, "reacted": {"shape": "three-dimensional", "distances_between_neighbours_ang": [2.35, 2.4, 2.54, 2.56, 2.57, 2.6, 2.67, 2.71, 2.97], "each_atom's_nearest_in_the_slab_ang": ["H 1.96, H 2.20, O 2.33, O 2.43, O 2.62", "H 2.60", "O 2.34, H 2.52, H 2.66", "H 2.01, O 2.14", "H 2.24"], "heights_over_the_clean_slab's_highest_atom_but_H_ang": [1.85, 3.5, 2.31, 1.77, 4.12], "slab_bonds_parted": {"H–O": 1}, "largest_move_of_a_slab_atom_but_H_ang": 0.11, "bader_charge_e": 1.55, "atoms'_Hirshfeld_moments_muB": [0.1, -0.2, 0.5, 0.1, 0.4], "moment_of_the_cell_muB": 1.0, "highest_filled_and_lowest_empty_level_on_the_mesh_from_the_vacuum_eV": [-3.45, -2.83], "distance_to_its_periodic_image_ang": 9.3, "atoms_from_its_middle_ang": ["Nb -0.46 1.32 -0.86", "Nb -1.76 -0.22 0.79", "Nb 0.03 -1.57 -0.40", "Nb 1.72 0.30 -0.94", "Nb 0.47 0.17 1.41"], "nearest_slab_atoms_ang": ["H 1.13 1.89 0.14", "O 0.76 0.82 -2.79", "H -1.74 -0.19 -1.82", "O -0.24 -1.84 -2.71", "O -1.12 2.77 -2.69", "O 3.30 1.20 -2.66", "H 0.45 -1.16 -2.85", "O 2.62 -1.36 -2.67", "H 3.03 -1.76 -1.88", "O -1.88 0.18 -2.75", "H -0.38 3.41 -2.74", "H 1.77 3.01 -1.84", "Al -0.73 1.24 -3.70", "H -2.70 -2.00 -1.83", "H 1.89 -3.63 -1.84", "H 4.02 1.85 -2.57", "Al 1.92 1.77 -3.93"]}}, "lone_adatom": {"binding_against_the_free_atom_eV": {"r²SCAN+rVV10": 1.46, "PBEsol": 1.45, "rev-vdW-DF2": 1.48}, "in_r²SCAN+rVV10": {"each_atom's_nearest_in_the_slab_ang": ["O 2.22"], "heights_over_the_clean_slab's_highest_atom_but_H_ang": [2.21], "largest_move_of_a_slab_atom_but_H_ang": 0.07, "bader_charge_e": 0.09, "atoms'_Hirshfeld_moments_muB": [4.4], "moment_of_the_cell_muB": 5.0, "highest_filled_and_lowest_empty_level_on_the_mesh_from_the_vacuum_eV": [-3.16, -1.63]}}, "free_atom's_unpaired_electrons": {"r²SCAN+rVV10": 5.0, "PBEsol": 5.0, "rev-vdW-DF2": 5.0, "HSE06+D3(BJ)": 5.0}, "bulk_metal_cohesive_energy_eV": {"r²SCAN+rVV10": 6.76, "PBEsol": 7.7, "rev-vdW-DF2": 7.34}, "clean_slab_in_r²SCAN+rVV10": {"band_edges_from_the_vacuum_on_a_3x3_mesh_through_Gamma_eV": [-5.57, -0.57]}, "other_runs": "Those of the lone adatom, the clean slab and the other references are in this pair's record of two atoms, and each smaller cluster's in its own.", "notes_on_the_results": {"doubts": ["Under the flat cluster of 4, a slab atom over 4.5 Å away moved by 1.5 Å, so its energy may include a change of the surface itself.", "Under the flat cluster, a slab atom over 4.5 Å away moved by 1.6 Å, so its energy may include a change of the surface itself.", "With 1, 2, 3, 4 and 5 Nb a reacted structure lies lower in r²SCAN+rVV10, so the intact ones that the energies use are only metastable.", "The program questioned the state or energy of the free atom in PBEsol (fractionally_occupied_shell) and the free atom in rev-vdW-DF2 (fractionally_occupied_shell)."]}, "run_times": ["relaxations with a learned potential, and not DFT, 5 runs (159 atoms): 1 to 43 s each on one shared H100.", "search for a cluster's structures on the learned potential PET-MAD-S v1.6.0 (159 atoms): 1,371 s on 8 vCPUs (Intel Xeon).", "search for a cluster's structures on the learned potential PET-OMat-S v1.0.0 (159 atoms): 1,739 s on 8 vCPUs (AMD EPYC).", "r²SCAN+rVV10 points of a first look at a cluster, in the DFT code, 9 runs (159 atoms): 16 to 24 s each on one H100.", "r²SCAN+rVV10 points of a first look at a cluster (first steps chosen on PET-MAD-S v1.6.0, corrected to them), in the DFT code, 7 runs (159 atoms): 27 to 50 s each on one H100.", "r²SCAN+rVV10 points of a first look at a cluster (first steps chosen on PET-OMat-S v1.0.0, corrected to them), in the DFT code, 4 runs (159 atoms): 24 to 35 s each on one H100.", "r²SCAN+rVV10 points that relax a cluster (first steps chosen on PET-MAD-S v1.6.0, corrected to them), in the DFT code (159 atoms): 103 s on one H100.", "r²SCAN+rVV10 points that relax a cluster (first steps chosen on PET-OMat-S v1.0.0, corrected to them), in the DFT code (159 atoms): 64 s on one H100.", "r²SCAN+rVV10 points that relax a cluster, in the DFT code, 6 runs (159 atoms): 21 to 52 s each on one H100.", "r²SCAN+rVV10 points that relax a cluster, with the search for lower states (first steps chosen on PET-OMat-S v1.0.0, corrected to them), in the DFT code (159 atoms): 125 s on one H100.", "r²SCAN+rVV10 points that relax a cluster, with the search for lower states, in the DFT code, 3 runs (159 atoms): 62 to 67 s each on one H100.", "PBEsol points that relax a cluster, with the search for lower states (first steps chosen on PET-OMat-S v1.0.0, corrected to them), in the DFT code (159 atoms): 67 s on one H100.", "rev-vdW-DF2 points that relax a cluster, with the search for lower states (first steps chosen on PET-OMat-S v1.0.0, corrected to them), in the DFT code (159 atoms): 43 s on one H100.", "r²SCAN+rVV10 single points of a cluster lifted off its slab, with the search for lower states, in the DFT code, 2 runs (5 atoms): 22 to 25 s each on one H100.", "PBEsol points that relax a cluster, with the search for lower states, in the DFT code (159 atoms): 29 s on one H100.", "rev-vdW-DF2 points that relax a cluster, with the search for lower states, in the DFT code (159 atoms): 35 s on one H100."]}